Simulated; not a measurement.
{"material": "amorphous Si₇₇Ta₂₃ oxynitride with 37% N", "family": "silicate, aluminate and oxynitride glasses", "design": {"Al": 0, "Mg": 0, "Sr": 0, "La": 0, "Y": 0, "Sc": 0, "Ta": 23, "Ti": 0, "nitrogen": 37}, "nominal_atomic_percent": {"Si": 27.65, "Ta": 8.26, "O": 40.38, "N": 23.71}, "method": "One small cell of this glass, which a learned potential quenched from the melt. r²SCAN in the DFT code relaxed the atoms without spin, in a cell whose volume the potential had set, and HSE06 was run on the result. A gap lies between a cell's highest filled and lowest empty levels at Γ, so tail and defect states count. The formation energy is from the elements' crystals and O₂ and N₂ molecules, with no correction. The quench is many orders of magnitude faster than any real melt's, and the glass has no hydrogen or pores, so a deposited film may be denser or lighter. This composition may crystallise, unmix or lose nitrogen when it is really melted.", "check_against_measurements": "None of these values has been checked against measurements.", "atoms_in_the_cell": {"N": 18, "O": 30, "Si": 21, "Ta": 6}, "shows_crystalline_order": false, "formation_energy_ev_per_atom": -2.09, "r2scan_gap_ev": 1.898, "hse06_gap_ev": 2.814, "relaxation": {"converged": true, "steps": 9, "energy_change_ev": -0.268, "largest_force_left_ev_per_angstrom": 0.065}, "structure_from_the_learned_potential": {"cubic_cell_side_angstrom": 10.095, "positions_angstrom": {"N": [[3.804, 4.769, 1.626], [3.09, 1.952, 1.88], [8.69, 9.228, 1.787], [4.331, 2.723, 6.673], [6.869, 8.449, 9.663], [4.086, 4.912, 4.663], [4.761, 1.131, 8.728], [1.67, 9.425, 0.84], [9.941, 3.835, 4.52], [2.122, 6.63, 0.176], [2.881, 9.934, 3.373], [3.712, 7.04, 2.69], [1.065, 4.148, 1.725], [10.016, 6.877, 1.147], [1.404, 3.31, 7.091], [9.812, 1.707, 2.501], [3.446, 8.472, 5.668], [2.668, 3.23, 9.643]], "O": [[0.653, 8.099, 3.396], [8.779, 0.43, 7.035], [9.428, 2.495, 8.666], [6.08, 7.719, 5.986], [5.55, 0.158, 6.426], [0.379, 8.977, 5.9], [8.583, 0.04, 4.349], [8.477, 4.251, 2.32], [8.516, 7.584, 7.058], [5.364, 9.435, 4.008], [6.861, 1.066, 2.564], [1.194, 7.471, 7.636], [6.979, 2.139, 7.574], [6.074, 5.445, 2.896], [4.879, 6.843, 0.118], [3.775, 8.561, 8.597], [4.789, 9.902, 1.219], [8.27, 6.782, 3.078], [2.447, 2.798, 4.684], [9.168, 4.449, 7.042], [8.008, 0.61, 9.57], [6.571, 6.223, 8.133], [4.908, 2.294, 4.101], [7.629, 5.617, 5.566], [7.297, 5.898, 0.639], [2.096, 0.546, 7.736], [0.245, 4.884, 9.301], [0.089, 6.327, 5.507], [9.751, 8.647, 9.428], [0.515, 1.362, 5.388]], "Si": [[3.576, 6.384, 1.029], [0.932, 8.013, 0.269], [3.985, 3.31, 5.043], [1.036, 2.901, 5.445], [8.31, 1.446, 8.211], [5.152, 8.949, 5.531], [5.483, 1.587, 7.245], [10.037, 7.526, 6.572], [6.442, 6.776, 9.676], [9.528, 0.23, 5.638], [9.17, 5.023, 5.533], [8.369, 9.203, 0.048], [9.406, 7.763, 2.448], [9.868, 3.474, 2.747], [2.712, 3.502, 1.236], [4.449, 5.403, 3.145], [0.807, 5.494, 0.611], [7.521, 5.572, 2.234], [8.42, 0.581, 2.766], [0.108, 3.816, 8.103], [7.152, 6.731, 6.684]], "Ta": [[4.849, 0.825, 2.907], [1.653, 0.7, 2.1], [5.115, 9.535, 9.558], [2.915, 2.316, 8.092], [2.466, 8.855, 7.31], [2.559, 8.157, 3.812]]}}, "structure_relaxed_by_dft": {"cubic_cell_side_angstrom": 10.095, "positions_angstrom": {"N": [[3.822, 4.781, 1.599], [3.138, 1.956, 1.877], [8.727, 9.253, 1.776], [4.328, 2.69, 6.71], [6.896, 8.469, 9.648], [4.147, 4.843, 4.654], [4.78, 1.025, 8.793], [1.661, 9.463, 0.826], [9.93, 3.845, 4.519], [2.121, 6.642, 0.201], [2.916, 9.941, 3.349], [3.679, 7.023, 2.696], [1.085, 4.152, 1.723], [10.007, 6.895, 1.141], [1.351, 3.313, 7.097], [9.836, 1.717, 2.493], [3.438, 8.487, 5.638], [2.645, 3.181, 9.633]], "O": [[0.659, 8.098, 3.401], [8.769, 0.491, 7.024], [9.39, 2.551, 8.68], [6.047, 7.706, 6.01], [5.551, 0.155, 6.439], [0.358, 8.984, 5.925], [8.59, 0.05, 4.336], [8.48, 4.273, 2.305], [8.48, 7.572, 7.064], [5.41, 9.402, 4.01], [6.879, 1.082, 2.559], [1.18, 7.422, 7.593], [6.945, 2.14, 7.626], [6.079, 5.472, 2.875], [4.901, 6.927, 0.129], [3.77, 8.516, 8.512], [4.772, 9.813, 1.244], [8.279, 6.801, 3.08], [2.439, 2.795, 4.708], [9.152, 4.528, 7.064], [8.062, 0.626, 9.59], [6.551, 6.205, 8.143], [4.853, 2.168, 4.152], [7.6, 5.61, 5.557], [7.321, 5.921, 0.63], [2.092, 0.497, 7.705], [0.264, 4.919, 9.311], [0.054, 6.35, 5.481], [9.782, 8.651, 9.412], [0.516, 1.367, 5.367]], "Si": [[3.593, 6.394, 1.014], [0.951, 8.032, 0.283], [3.987, 3.268, 5.075], [1.019, 2.906, 5.437], [8.295, 1.472, 8.229], [5.155, 8.962, 5.543], [5.459, 1.554, 7.317], [10.0, 7.529, 6.567], [6.464, 6.794, 9.676], [9.529, 0.246, 5.636], [9.154, 5.034, 5.528], [8.403, 9.213, 0.029], [9.415, 7.773, 2.44], [9.866, 3.48, 2.731], [2.733, 3.5, 1.222], [4.462, 5.391, 3.156], [0.806, 5.507, 0.64], [7.525, 5.598, 2.229], [8.46, 0.602, 2.755], [0.073, 3.857, 8.121], [7.124, 6.707, 6.687]], "Ta": [[4.922, 0.794, 2.896], [1.682, 0.737, 2.092], [5.098, 9.458, 9.588], [2.83, 2.325, 8.048], [2.446, 8.823, 7.279], [2.566, 8.172, 3.789]]}}, "run_times": ["a learned potential's quench at 7 K/ps in LAMMPS, 4 melts to a run, 4 runs (401 atoms): 5,272 to 5,319 s each on 4 vCPUs (AMD EPYC).", "a learned potential's quench of 6 small cells in LAMMPS (81 atoms): 233 s on 4 vCPUs (AMD EPYC).", "r²SCAN relaxation, 6 runs (75 to 83 atoms): 40 to 82 s each on 16 vCPUs (AMD EPYC, Intel Xeon).", "r²SCAN single point, 6 runs (75 to 83 atoms): 6 to 12 s each on 16 vCPUs (AMD EPYC, Intel Xeon).", "HSE06 single point, 6 runs (75 to 83 atoms): 13 to 23 s each on 16 vCPUs (AMD EPYC)."]}